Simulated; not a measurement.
{"series": "Adsorption of MeOH on the H-ended close-packed faces of group IV", "what_changes": "the crystal", "about": "These values are gathered from the members' own records, and the series may have further members that aren't given here. A pair of members is compared in the methods that have both. The methods disagree on it if two put it in opposite orders, each by more than any stated margin, and it's otherwise too close to tell if one is within that margin. Signs are counted likewise. A percentage is null where the mean size is within the margin. Agreement between methods doesn't show that they're right.", "quantities": [{"quantity": "adsorption energy, in eV", "methods_and_checks": ["Plane-wave PAW DFT, with one adsorbate in a periodic slab's cell. A learned potential proposed the poses, r²SCAN+rVV10 relaxed the best, and the other functionals took its lowest structure, which they relaxed again on metals and left as it was elsewhere, so another form may be lower in them. Each value is for the lowest structure found in which the adsorbate stays whole, counted from the clean slab and the free adsorbate, and is negative for binding. A member that reacted in every start, or in effect in its lowest structure, is missing. Reactions weren't searched for and no barrier was calculated, so a member with no remark on a lower product may be only metastable too. Members can also differ in their cell, as each one's coverage shows, and unlike surfaces in their slab's thickness and in how fully they're ended."], "members": [{"member": "diamond(111), with one H on each top C atom", "note": "1.1 per nm²; no bond to the surface; its class is unchecked against measurements", "r²SCAN+rVV10": -0.2, "rev-vdW-DF2": -0.17, "RPBE-D3": -0.18, "HSE06-D3": -0.18, "ωB97M-V": -0.22}, {"member": "4H-SiC(000-1), with one H on each top C atom", "note": "1.0 per nm²; no bond to the surface; its class is unchecked against measurements", "r²SCAN+rVV10": -0.25, "rev-vdW-DF2": -0.21, "RPBE-D3": -0.28, "HSE06-D3": -0.27, "ωB97M-V": -0.26}, {"member": "4H-SiC(0001), with one H on each top Si atom", "note": "1.0 per nm²; no bond to the surface; its class is unchecked against measurements", "r²SCAN+rVV10": -0.17, "rev-vdW-DF2": -0.16, "RPBE-D3": -0.19, "HSE06-D3": -0.2, "ωB97M-V": -0.19}, {"member": "Si(111), with one H on each top Si atom", "note": "0.9 per nm²; no bond to the surface; its class is unchecked against measurements", "r²SCAN+rVV10": -0.19, "rev-vdW-DF2": -0.18, "RPBE-D3": -0.17, "HSE06-D3": -0.2, "ωB97M-V": -0.21}, {"member": "Ge(111), with one H on each top Ge atom", "note": "0.8 per nm²; no bond to the surface; its class is unchecked against measurements", "r²SCAN+rVV10": -0.21, "rev-vdW-DF2": -0.17, "RPBE-D3": -0.18, "HSE06-D3": -0.21, "ωB97M-V": -0.22}], "agreement": {"margin": 0.05, "all methods": {"on_each_member's_sign": {"agree": 5, "disagree": 0}, "on_each_pair's_order": {"agree": 0, "disagree": 0, "too_close_to_tell": 10}}, "rev-vdW-DF2 against r²SCAN+rVV10": {"on_each_member's_sign": {"agree": 5, "disagree": 0}, "on_each_pair's_order": {"agree": 0, "disagree": 0, "too_close_to_tell": 10}, "mean_difference": 0.026, "mean_absolute_difference_as_percent_of_the_mean_size": 12.7, "mean_absolute_difference_in_changes_between_members_as_percent_of_their_mean_size": null}, "RPBE-D3 against r²SCAN+rVV10": {"on_each_member's_sign": {"agree": 5, "disagree": 0}, "on_each_pair's_order": {"agree": 2, "disagree": 0, "too_close_to_tell": 8}, "mean_difference": 0.004, "mean_absolute_difference_as_percent_of_the_mean_size": 11.8, "mean_absolute_difference_in_changes_between_members_as_percent_of_their_mean_size": null}, "HSE06-D3 against r²SCAN+rVV10": {"on_each_member's_sign": {"agree": 5, "disagree": 0}, "on_each_pair's_order": {"agree": 2, "disagree": 0, "too_close_to_tell": 8}, "mean_difference": -0.008, "mean_absolute_difference_as_percent_of_the_mean_size": 7.8, "mean_absolute_difference_in_changes_between_members_as_percent_of_their_mean_size": null}, "ωB97M-V against r²SCAN+rVV10": {"on_each_member's_sign": {"agree": 5, "disagree": 0}, "on_each_pair's_order": {"agree": 1, "disagree": 0, "too_close_to_tell": 9}, "mean_difference": -0.016, "mean_absolute_difference_as_percent_of_the_mean_size": 7.8, "mean_absolute_difference_in_changes_between_members_as_percent_of_their_mean_size": null}}}]}